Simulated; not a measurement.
{"reaction": "Ru(CO)3 + Cl2 → RuCl2(CO)3", "what": "Oxidative addition in the gas: the metal inserts into the Cl–Cl bond of Cl2.", "about": "One reaction of two uncharged molecules in the gas. The first is a precursor for atomic layer or chemical vapour deposition, a fragment of one or the product of its earlier exchanges, and the other a co-reactant, etchant, by-product or radical that it may meet. Such reactions run where doses overlap, and are only analogues of those on a surface. The reaction was listed by rule, so the same pair may react faster in another way, and its molecules may never have been made. Each is taken as a monomer, though some, such as BH3 and many of Al's, dimerise. Formulas show which atoms are joined, and no multiple bonds.", "method": {"program": "PySCF 2.15.1, in Gaussian basis sets with density fitting. Elements beyond Kr have scalar-relativistic core potentials, and lighter ones no relativity.", "search": "The learned potential OrbMol-v2 searched each molecule's shapes, conformers and spins. It sought the path from random guesses with the bonds half made, and by drawing the free molecules together, and followed each saddle down on both sides. Isomers of one complex are taken to interconvert freely.", "structures": "The lowest few forms of each molecule and the lowest path's saddles were relaxed in ωB97X-D3(BJ), in def2-TZVP with def2-SVP on C and H. So were that path's intermediates, and the reactants' complex and the deepest one where the potential binds them by over 34 kJ/mol, in one whole spin. That functional also gave the harmonic vibrations (by finite differences), the dipoles, the Mayer bond orders and the Hirshfeld charges, whose free atoms are spherical, spin-restricted Hartree–Fock ones.", "energies": "Single points on those structures in def2-TZVPD, with no counterpoise correction. ωB97M-V is the main method, and each molecule has the spin that is lowest in it. Open shells are unrestricted, and so is a singlet saddle, pair's complex or molecule with a partly filled d shell, where ωB97X-D3(BJ) finds that lower. Those states were tested for stability only in that functional, from which the others start. The d⁰ molecules of Cr, Ru and Os were tested too, unless a doubt says otherwise, but are taken as open shells only where all four functionals prefer that by 8 kJ/mol or more, since exact exchange favours it. Other singlet molecules are restricted and untested. r²SCAN has no exact exchange, and usually puts barriers too low. Spin–orbit coupling is left out, but for the levels of free O, OH and halogen atoms, which are from separate first-order PBE0 runs in our DFT code.", "CCSD(T)": "On restricted Hartree–Fock orbitals with a frozen core, in def2-TZVPP, plus MP2's change on going to def2-QZVPP. It isn't extrapolated to a complete basis. Transition metals' outer s and p shells, and the d shells of Ga to Br and In to I, are correlated in these valence bases with no counterpoise correction, which overbinds their saddles and complexes (by up to 26 kJ/mol, or 39%, in a few tests in MP2).", "thermal_terms": "Ideal gases at 1 bar, of rigid rotors with unscaled harmonic vibrations, each in one conformer. The entropy of modes under about 100 cm⁻¹ is damped by Grimme's formula. All the methods share these terms."}, "known_errors": ["Against measurements on small molecules, ωB97M-V missed three of our five marks. Its reaction enthalpies are off by 7 kJ/mol on average (8%) in 27 cases with no transition metal, which passed, and by 20 (24%) in 14 with one, which missed. Its 16 rates of abstraction are off threefold on average, which passed. Its 12 other rates are off twentyfold, and their changes between like cases by 106%, which missed. The worst are its only two of transition metals: Ti(NMe2)4 with NH3 is ten million times too slow, for no known reason, and Fe(CO)4 with H2, which changes spin, 20,000 times too fast. Its 20 activation energies are off by 7 kJ/mol (42%), which missed. In that order CCSD(T), which lacks that Ti case, is off by 6%, 16%, elevenfold, eightfold and 21%. Four more cases have no calculated rate. Nearly all the rates are of silanes and germanes, and none is of Mo, W, Ru, Rh or Ir, nor of an exchange between centres, a silylation, an addition to an oxo or a transfer of O.", "In 47 random cases with a rate, most of them small, a separate search from other random starts gave one over ten times higher in 1 (2%), by 300,000 times, and over ten times lower in 2.", "DFT refines only the potential's lowest saddle for a stage, unless that fails. "], "molecules": {"Ru(CO)3": {"spin": "singlet", "other_spins_over_it_kJ_mol": {"triplet": {"ωB97M-V": 24.8, "PW6B95-D3(BJ)": 34.9, "PBE0-D3(BJ)": 30.8, "r²SCAN-D4": 33.9}}, "charges_e": ["Ru +0.20"], "dipole_D": 2.7, "symmetry_number": 1}, "Cl2": {"spin": "singlet", "reacting_bonds": ["Cl–Cl 1.98 Å, order 1.10"], "charges_e": ["Cl -0.00"], "dipole_D": 0.0, "symmetry_number": 2}, "RuCl2(CO)3": {"spin": "singlet", "reacting_bonds": ["Ru–Cl 2.31 Å, order 0.95"], "charges_e": ["Ru +0.39"], "dipole_D": 5.61, "symmetry_number": 1}}, "the_parted_bond_in_the_product": "Cl–Cl 3.26 Å, order 0.00", "reaction_enthalpy_at_298_K_kJ_mol": {"ωB97M-V": -396.4, "PW6B95-D3(BJ)": -381.2, "PBE0-D3(BJ)": -387.4, "r²SCAN-D4": -407.0, "CCSD(T)": -389.1, "range": "25.8 kJ/mol, 7% of their mean size", "signs": "agree"}, "of_which_zero_point_kJ_mol": 7.6, "reaction_entropy_at_298_K_J_mol_K": -156.8, "ωB97M-V_reaction_free_energy_at_1_bar_kJ_mol": {"100 °C": -337.5, "200 °C": -321.3, "300 °C": -305.1, "400 °C": -289.1}, "doubts": ["A single product has to lose its energy in collisions, so at a reactor's low pressure the rate can be far lower, or the product may fall apart in another way.", "Some of these results are doubtful; see the notes after them."], "notes_on_the_results": {"doubts": ["Its highest saddle lies below the free reactants in electronic energy, where transition-state theory overstates the rate. No barrier was sought on the way into the complex before it."]}, "run_times": ["search over shapes, conformers and spins, with the learned potential OrbMol-v2, 3 runs (2 to 9 atoms): 12 to 33 s each on 4 vCPUs (AMD EPYC, Intel Xeon).", "ωB97X-D3(BJ) relaxations and vibrations, and single points in four functionals, in PySCF (7 atoms): 2,495 s on 16 vCPUs (Intel Xeon).", "ωB97X-D3(BJ) relaxations and vibrations, and single points in four functionals, in PySCF (2 atoms): 15 s on 4 vCPUs (Intel Xeon).", "ωB97X-D3(BJ) relaxations and vibrations, and single points in four functionals, in PySCF (9 atoms): 884 s on 8 vCPUs (AMD EPYC).", "search for a reaction's path, with the learned potential OrbMol-v2, 2 runs (9 atoms): 219 to 291 s each on 16 vCPUs (AMD EPYC).", "ωB97X-D3(BJ) saddle search and vibrations, and single points in four functionals, in PySCF (9 atoms): 3,253 s on 8 vCPUs (AMD EPYC).", "ωB97X-D3(BJ) relaxation of a complex, its vibrations, and single points in four functionals, in PySCF (9 atoms): 2,013 s on 8 vCPUs (AMD EPYC).", "CCSD(T) in a triple-zeta basis, and MP2 in that and a quadruple-zeta one, in PySCF, 2 runs (9 atoms): 82 to 2,289 s each on 16 vCPUs (AMD EPYC).", "CCSD(T) in a triple-zeta basis, and MP2 in that and a quadruple-zeta one, in PySCF (7 atoms): 1,041 s on 8 vCPUs (AMD EPYC).", "CCSD(T) in a triple-zeta basis, and MP2 in that and a quadruple-zeta one, in PySCF (2 atoms): 20 s on 4 vCPUs (AMD EPYC)."]}